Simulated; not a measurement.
{"property": "energy of slip along a plane", "host": "TiC", "host_structure": "rock-salt", "slip": "slip by 1/2[1 -1 0] on (1 1 0)", "condition": "+2% of biaxial strain", "series": ["The slip by 1/2[1 -1 0] on (1 1 0) in rock-salt TiC, by biaxial strain"], "definition": "It's the generalised stacking-fault energy: the excess over the perfect crystal, for each unit of area, as the crystal above a plane slips on that below. Its highest value is the unstable fault energy, and isn't a dislocation's Peierls barrier. On the straight path the atoms and the cell relax only along the normal. Its second half mirrors its first. No atom relaxes along the vector, and the plane keeps its smallest cell, so a lower route may exist. The strain lies in the fault's plane, and the crystal is free along the normal.", "method": "r²SCAN, with plane waves and PAW, in a leaning periodic cell of 30 atoms with no vacuum, and one slip plane in its 23 Å. The learned potential PET-MAD mapped 121 shifts, up to 1.1 Å to either side of the straight path, in the unstrained neutral crystal. It found no route over 4% lower, and r²SCAN's top fell by under 2% when it was shaken and freed sideways. The plane waves faded out smoothly about a cutoff of 390 eV, with Gaussian smearing of 0.2 eV, and energies are taken to zero width. It was relaxed on 11×8×1 k-points, and its energy is on 18×13×2 (generalised). The DFT code's search for lower electronic states ran on each final structure, and included magnetic ones. PBEsol, RPBE and LDA repeated the highest points as single points on r²SCAN's structures, at 390, 390 and 390 eV. The structures were scaled by 0.992 for PBEsol, 1.007 for RPBE and 0.985 for LDA, which brings the pure host to that functional's own volume. There is no spin–orbit coupling, and no vibration or temperature. Neighbours are listed out to 2.64 Å, or to 1.22 times the nearest one's distance if that is more.", "known_errors": "The energy of slip hasn't been checked against measurements. Cells half as long again moved six curves' tops by 0.3% on average. A search on a wider grid, with about four times the points, found no lower unbroken path for any of 20 curves drawn at random. The effect of strain or of carriers hasn't been checked against measurements.", "geometry_r2SCAN": {"vector_in_the_printed_cells_ang": [3.121, 0.0, 0.0], "its_length_ang": 3.121, "gap_between_the_atomic_planes_ang": 1.514}, "straight_path": {"highest_energy_mJ_per_m2": {"r2SCAN": 2178, "PBEsol": 2430, "RPBE": 1985, "LDA": 2558}, "agreement": "The methods agree on the sign. They span 573, or 25% of their mean size.", "its_share_of_the_vector": 0.5, "steepest_slope_r2SCAN_GPa": 23.73, "curve_r2SCAN": {"share_of_the_vector": [0.083, 0.167, 0.25, 0.333, 0.417, 0.5], "energy_mJ_per_m2": [284, 872, 1437, 1854, 2098, 2178], "restoring_stress_GPa": [19.44, 23.44, 19.22, 12.68, 6.18, 0.0], "expansion_along_the_normal_ang": [0.06, 0.16, 0.25, 0.32, 0.37, 0.38], "shortest_distance_across_the_plane_ang": ["Ti–C 2.05", "C–Ti 2.01", "C–Ti 2.00", "C–Ti 2.01", "Ti–C 2.02", "C–Ti 2.02"]}, "at_the_highest_point_r2SCAN": {"on_the_coarser_mesh_mJ_per_m2": 2184, "nearest_inequivalent_atoms": [{"element": "C", "height_ang": 0.97, "neighbours_ang": "1 Ti at 2.019, 2 Ti at 2.125, 2 Ti at 2.207", "bader_charge_e": -1.69}, {"element": "Ti", "height_ang": 1.01, "neighbours_ang": "1 C at 2.019, 2 C at 2.085, 2 C at 2.207", "bader_charge_e": 1.76}, {"element": "C", "height_ang": 2.39, "neighbours_ang": "2 Ti at 2.085, 2 Ti at 2.207, 2 Ti at 2.234", "bader_charge_e": -1.86}, {"element": "Ti", "height_ang": 2.42, "neighbours_ang": "2 C at 2.125, 4 C at 2.206", "bader_charge_e": 1.8}, {"element": "C", "height_ang": 3.97, "neighbours_ang": "2 Ti at 2.161, 4 Ti at 2.206", "bader_charge_e": -1.79}, {"element": "Ti", "height_ang": 3.99, "neighbours_ang": "2 C at 2.145, 2 C at 2.207, 2 C at 2.234", "bader_charge_e": 1.8}], "cell_ang": [[3.121, 0.0, 0.0], [0.0, 4.414, 0.0], [0.0, -2.207, 23.101]], "atoms_ang": ["Ti 1.561 2.207 0.808", "C 1.561 0.000 0.810", "Ti 0.000 0.000 2.327", "C 0.000 2.207 2.329", "Ti 1.561 2.207 3.828", "C 1.561 0.000 3.834", "Ti 0.000 0.000 5.361", "C 0.000 2.207 5.369", "Ti 1.561 2.207 6.841", "C 1.561 0.000 6.856", "Ti 0.000 0.000 8.414", "C 0.000 2.207 8.439", "Ti 1.561 2.207 9.821", "C 1.561 0.000 9.856", "Ti 1.561 0.000 11.875", "C 1.561 2.207 11.840", "Ti 0.000 2.207 13.282", "C 0.000 0.000 13.257", "Ti 1.561 0.000 14.855", "C 1.561 2.207 14.840", "Ti 0.000 2.207 16.335", "C 0.000 0.000 16.327", "Ti 1.561 0.000 17.867", "C 1.561 2.207 17.862", "Ti 0.000 2.207 19.368", "C 0.000 0.000 19.366", "Ti 1.561 0.000 20.888", "C 1.561 2.207 20.886", "Ti 0.000 2.207 22.398", "C 0.000 0.000 22.398"]}}, "perfect_crystal_r2SCAN": {"space_group": "Fm-3m (225)", "unstrained_cell_to_which_the_indices_refer": {"a_ang": 4.328, "b_ang": 4.328, "c_ang": 4.328, "alpha": 90.0, "beta": 90.0, "gamma": 90.0}, "bulk_modulus_at_fixed_shape_and_sites_GPa": 263, "stress_xx_yy_zz_GPa_tension_positive": [11.0, 10.5, 0.1], "atoms": [{"element": "Ti", "neighbours_ang": "4 C at 2.175, 2 C at 2.207", "bader_charge_e": 1.8}, {"element": "C", "neighbours_ang": "4 Ti at 2.175, 2 Ti at 2.207", "bader_charge_e": -1.8}]}, "run_times": ["r²SCAN relaxation of the perfect crystal, in the DFT code (2 atoms): 14 s on 8 vCPUs (AMD EPYC).", "a search of paths of slip on the learned potential PET-MAD (16 atoms): 40 s on 16 vCPUs (AMD EPYC).", "r²SCAN single points of the perfect crystal, in the DFT code (30 atoms): 400 s on 8 vCPUs (Intel Xeon).", "r²SCAN relaxations and single points along a slip, in the DFT code, 7 runs (30 atoms): 265 to 861 s each on 16 vCPUs (Intel Xeon).", "PBEsol search for the perfect crystal's volume, in the DFT code (2 atoms): 12 s on 8 vCPUs (AMD EPYC 9755).", "PBEsol single points on r²SCAN's structures, in the DFT code (30 atoms): 218 s on 16 vCPUs (AMD EPYC 9755).", "RPBE search for the perfect crystal's volume, in the DFT code (2 atoms): 7 s on 8 vCPUs (AMD EPYC 9755).", "RPBE single points on r²SCAN's structures, in the DFT code (30 atoms): 224 s on 16 vCPUs (AMD EPYC 9755).", "LDA search for the perfect crystal's volume, in the DFT code (2 atoms): 5 s on 8 vCPUs (AMD EPYC 9755).", "LDA single points on r²SCAN's structures, in the DFT code (30 atoms): 178 s on 16 vCPUs (AMD EPYC 9755)."]}